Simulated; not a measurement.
{"reaction": "WH2Cp2 + SiH2Cl2 → WHCp2Cl + SiH3Cl", "what": "Exchange of ligands in the gas: H on W changes places with Cl on the Si of SiH2Cl2.", "abbreviations": {"Cp": "cyclopentadienyl, C5H5"}, "about": "One reaction of two uncharged molecules in the gas. The first is a precursor for atomic layer or chemical vapour deposition, a fragment of one or the product of its earlier exchanges, and the other a co-reactant, etchant, by-product or radical that it may meet. Such reactions run where doses overlap, and are only analogues of those on a surface. The reaction was listed by rule, so the same pair may react faster in another way, and its molecules may never have been made. Each is taken as a monomer, though some, such as BH3 and many of Al's, dimerise. Formulas show which atoms are joined, and no multiple bonds.", "method": {"program": "PySCF 2.15.1, in Gaussian basis sets with density fitting. Elements beyond Kr have scalar-relativistic core potentials, and lighter ones no relativity.", "search": "The learned potential OrbMol-v2 searched each molecule's shapes, conformers and spins. It sought the path from random guesses with the bonds half made, and by drawing the free molecules together, and followed each saddle down on both sides. Isomers of one complex are taken to interconvert freely.", "structures": "The lowest few forms of each molecule and the lowest path's saddles were relaxed in ωB97X-D3(BJ), in def2-TZVP with def2-SVP on C and H. So were that path's intermediates, and the reactants' complex and the deepest one where the potential binds them by over 34 kJ/mol, in one whole spin. That functional also gave the harmonic vibrations (by finite differences), the dipoles, the Mayer bond orders and the Hirshfeld charges, whose free atoms are spherical, spin-restricted Hartree–Fock ones.", "energies": "Single points on those structures in def2-TZVPD, with no counterpoise correction. ωB97M-V is the main method, and each molecule has the spin that is lowest in it. Open shells are unrestricted, and so is a singlet saddle, pair's complex or molecule with a partly filled d shell, where ωB97X-D3(BJ) finds that lower. Those states were tested for stability only in that functional, from which the others start. The d⁰ molecules of Cr, Ru and Os were tested too, unless a doubt says otherwise, but are taken as open shells only where all four functionals prefer that by 8 kJ/mol or more, since exact exchange favours it. Other singlet molecules are restricted and untested. r²SCAN has no exact exchange, and usually puts barriers too low. Spin–orbit coupling is left out, but for the levels of free O, OH and halogen atoms, which are from separate first-order PBE0 runs in our DFT code.", "thermal_terms": "Ideal gases at 1 bar, of rigid rotors with unscaled harmonic vibrations, each in one conformer. The entropy of modes under about 100 cm⁻¹ is damped by Grimme's formula. All the methods share these terms.", "rates": "Transition-state theory from the free reactants over each saddle, with Eckart's tunnelling. That is in series with their meeting, as hard spheres 5 Å across, and with the products' parting, by detailed balance with such a meeting (or for a single product, with its falling apart at kT/h). They're forward rates, in the limit of high pressure, with any complex in a steady state. An error of 10 kJ/mol changes one eightfold at 300 °C. The shared entropies' error can be tenfold too, and isn't in the spread."}, "known_errors": ["Against measurements on small molecules, ωB97M-V missed three of our five marks. Its reaction enthalpies are off by 7 kJ/mol on average (8%) in 27 cases with no transition metal, which passed, and by 20 (24%) in 14 with one, which missed. Its 16 rates of abstraction are off threefold on average, which passed. Its 12 other rates are off twentyfold, and their changes between like cases by 106%, which missed. The worst are its only two of transition metals: Ti(NMe2)4 with NH3 is ten million times too slow, for no known reason, and Fe(CO)4 with H2, which changes spin, 20,000 times too fast. Its 20 activation energies are off by 7 kJ/mol (42%), which missed. In that order CCSD(T), which lacks that Ti case, is off by 6%, 16%, elevenfold, eightfold and 21%. Four more cases have no calculated rate. Nearly all the rates are of silanes and germanes, and none is of Mo, W, Ru, Rh or Ir, nor of an exchange between centres, a silylation, an addition to an oxo or a transfer of O.", "In 47 random cases with a rate, most of them small, a separate search from other random starts gave one over ten times higher in 1 (2%), by 300,000 times, and over ten times lower in 2.", "DFT refines only the potential's lowest saddle for a stage, unless that fails. "], "molecules": {"WH2Cp2": {"spin": "singlet", "reacting_bonds": ["W–H 1.70 Å, order 0.90"], "charges_e": ["W +0.17"], "dipole_D": 1.55, "symmetry_number": 2}, "SiH2Cl2": {"spin": "singlet", "reacting_bonds": ["Si–Cl 2.04 Å, order 1.18"], "charges_e": ["Si +0.35"], "dipole_D": 1.23, "symmetry_number": 2}, "WHCp2Cl": {"spin": "singlet", "reacting_bonds": ["W–Cl 2.45 Å, order 0.83"], "charges_e": ["W +0.27"], "dipole_D": 4.78, "symmetry_number": 1}, "SiH3Cl": {"spin": "singlet", "reacting_bonds": ["Si–H 1.48 Å, order 0.95"], "charges_e": ["Si +0.34"], "dipole_D": 1.34, "symmetry_number": 3}}, "reaction_enthalpy_at_298_K_kJ_mol": {"ωB97M-V": 28.5, "PW6B95-D3(BJ)": 24.2, "PBE0-D3(BJ)": 29.4, "r²SCAN-D4": 28.9, "range": "5.2 kJ/mol, 19% of their mean size", "signs": "agree"}, "of_which_zero_point_kJ_mol": -0.1, "reaction_entropy_at_298_K_J_mol_K": -2.5, "ωB97M-V_reaction_free_energy_at_1_bar_kJ_mol": {"100 °C": 29.6, "200 °C": 30.1, "300 °C": 30.5, "400 °C": 31.1}, "paths": [{"whole_spin": "singlet", "tries": 184, "path": "The lowest found. A lower one may exist.", "stages": [{"saddle_between": "the reactants' complex and the products' complex, by descents in DFT", "imaginary_mode_cm-1": "256i", "enthalpy_over_the_free_reactants_at_298_K_kJ_mol": {"ωB97M-V": 140.9, "PW6B95-D3(BJ)": 127.9, "PBE0-D3(BJ)": 133.5, "r²SCAN-D4": 136.3, "range": "13.0 kJ/mol, 10% of their mean size", "signs": "agree"}, "of_which_zero_point_kJ_mol": 2.4, "entropy_at_298_K_J_mol_K": -159.5, "parting": ["W–H 2.23 Å, order 0.24", "Si–Cl 2.48 Å, order 0.48"], "forming": ["W–Cl 3.06 Å, order 0.41", "Si–H 1.49 Å, order 0.69"], "other_bonds_between_the_two": ["W–Si 3.53 Å, order 0.15"], "charge_on_the_first_reactants_atoms_e": 0.52, "structure_Å": "W 0.00 0.00 0.00; C -0.11 1.53 -1.60; H 0.18 2.58 -1.48; C 0.74 0.45 -2.04; H 1.79 0.53 -2.30; C -0.07 -0.74 -2.16; H 0.26 -1.73 -2.46; C -1.40 -0.36 -1.85; H -2.24 -1.06 -1.77; C -1.44 1.01 -1.51; H -2.33 1.57 -1.22; C 2.17 0.11 0.40; H 2.93 0.24 -0.37; C 1.52 1.16 1.13; H 1.69 2.23 1.03; C 0.72 0.53 2.15; H 0.09 1.05 2.88; C 0.85 -0.87 2.00; H 0.28 -1.61 2.55; C 1.73 -1.16 0.93; H 2.02 -2.15 0.60; H -1.03 1.09 0.75; H -1.85 -0.56 1.10; Cl -0.99 -2.89 0.20; Si -2.88 -1.64 1.20; H -3.61 -2.01 -0.03; H -2.79 -2.58 2.33; Cl -4.35 -0.29 2.01"}]}], "rates": {"°C": [100, 200, 300, 400], "log10_rate_constant_cm3_per_molecule_and_s": {"ωB97M-V": [-34.6, -30.3, -27.5, -25.5], "PW6B95-D3(BJ)": [-32.7, -28.9, -26.3, -24.5], "PBE0-D3(BJ)": [-33.5, -29.5, -26.8, -25.0], "r²SCAN-D4": [-33.9, -29.8, -27.1, -25.2], "range": [1.9, 1.4, 1.2, 1.0]}, "ωB97M-V_log10_chance_per_collision": [-25.0, -20.8, -18.0, -16.1], "ωB97M-V_limited_at_300_°C_by": "a saddle", "ωB97M-V_tunnelling_factor_at_the_highest_saddle": [1.0, 1.0, 1.0, 1.0]}, "run_times": ["search over shapes, conformers and spins, with the learned potential OrbMol-v2, 4 runs (5 to 23 atoms): 12 to 280 s each on 4 vCPUs (AMD EPYC, Intel Xeon).", "ωB97X-D3(BJ) relaxations and vibrations, and single points in four functionals, in PySCF, 2 runs (23 atoms): 2,770 to 4,897 s each on 8 vCPUs (AMD EPYC, Intel Xeon).", "ωB97X-D3(BJ) relaxations and vibrations, and single points in four functionals, in PySCF, 2 runs (5 atoms): 37 to 66 s each on 4 vCPUs (AMD EPYC).", "search for a reaction's path, with the learned potential OrbMol-v2, 2 runs (28 atoms): 956 to 1,487 s each on 16 vCPUs (AMD EPYC, Intel Xeon).", "ωB97X-D3(BJ) saddle search and vibrations, and single points in four functionals, in PySCF (28 atoms): 8,311 s on 16 vCPUs (AMD EPYC)."]}